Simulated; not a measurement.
{"formula": "Y12SnSi4S28", "space_group": "P1", "property": "Bader charges", "method": {"name": "r²SCAN, with Bader's analysis of the density", "program": "our DFT code", "known_error": "In our tests on over 100 crystals, our DFT code's and VASP's mean charges of an element differed by 0.01 e in the median, and by about 0.3 e at most, in perchlorates, where our DFT code's match a calculation with all the electrons."}, "notes": ["Sites are numbered by element in the order of the structure's list, and are given only where an element's atoms differ by 0.05 e or more.", "A Bader charge is not an oxidation state: in a salt it's usually smaller, and in an alloy it also counts how the atoms share the space.", "Our own script averages the atoms' charges, and gives any maximum of the density on a bond between two like atoms of a non-metal or metalloid to those atoms.", "The values leave out spin–orbit coupling.", "The remaining notes are on the crystal's structure and ground state.", "The gap in r²SCAN is typically 20 to 30% too narrow, by our tests."], "structure": {"cell": {"a": 9.852, "b": 11.456, "c": 11.383, "alpha": 120.12, "beta": 115.61, "gamma": 90.01}, "sites": [["Y", "1a", 0, 0, 0], ["Y", "1a", -0.0003, 0.5346, 0.02], ["Y", "1a", 0.0909, 0.821, 0.5885], ["Y", "1a", 0.1038, 0.3024, 0.6087], ["Y", "1a", 0.2135, 0.9355, 0.3634], ["Y", "1a", 0.2386, 0.4638, 0.3782], ["Y", "1a", 0.5014, 0.0505, 0.1004], ["Y", "1a", 0.5195, 0.5811, 0.112], ["Y", "1a", 0.6417, 0.211, 0.8691], ["Y", "1a", 0.6484, 0.6973, 0.8915], ["Y", "1a", 0.7305, 0.5067, 0.4656], ["Y", "1a", 0.7418, 0.9831, 0.457], ["Sn", "1a", 0.8707, 0.2287, 0.2383], ["Si", "1a", 0.2014, 0.7518, 0.8961], ["Si", "1a", 0.2056, 0.2632, 0.9161], ["Si", "1a", 0.536, 0.3427, 0.5693], ["Si", "1a", 0.5367, 0.8466, 0.5737], ["S", "1a", 0.0199, 0.4698, 0.4844], ["S", "1a", 0.0354, 0.0056, 0.503], ["S", "1a", 0.1233, 0.1594, 0.3305], ["S", "1a", 0.1251, 0.6667, 0.336], ["S", "1a", 0.2014, 0.5718, 0.9019], ["S", "1a", 0.2044, 0.0759, 0.9092], ["S", "1a", 0.2805, 0.9379, 0.1245], ["S", "1a", 0.2931, 0.453, 0.1408], ["S", "1a", 0.3388, 0.7831, 0.807], ["S", "1a", 0.3552, 0.2986, 0.8387], ["S", "1a", 0.3914, 0.4565, 0.6531], ["S", "1a", 0.3963, 0.9648, 0.6596], ["S", "1a", 0.451, 0.8047, 0.3459], ["S", "1a", 0.4511, 0.3054, 0.3426], ["S", "1a", 0.5314, 0.1546, 0.56], ["S", "1a", 0.5417, 0.6672, 0.5834], ["S", "1a", 0.6071, 0.8225, 0.1408], ["S", "1a", 0.6246, 0.3, 0.1414], ["S", "1a", 0.7096, 0.4898, 0.9823], ["S", "1a", 0.7093, 0.9869, 0.9843], ["S", "1a", 0.7628, 0.4869, 0.7103], ["S", "1a", 0.7643, 0.9914, 0.7161], ["S", "1a", 0.7739, 0.6973, 0.3974], ["S", "1a", 0.7754, 0.1937, 0.3983], ["S", "1a", 0.9631, 0.787, 0.0718], ["S", "1a", 0.9673, 0.2744, 0.0883], ["S", "1a", 0.9775, 0.2671, 0.7765], ["S", "1a", 0.9766, 0.7544, 0.7484]], "relaxed_in": "r²SCAN", "starting_structure": "a guess, made by putting other elements into another crystal's structure, and relaxing or resizing it with learned potentials"}, "values": {"mean_charges_e": {"Y": 2.06, "Sn": 1.66, "Si": 2.71, "S": -1.33}, "charges_of_unlike_sites_e": {"S1": -1.19, "S2": -1.31, "S3": -1.21, "S4": -1.32, "S5": -1.41, "S6": -1.41, "S7": -1.36, "S8": -1.38, "S9": -1.37, "S10": -1.37, "S11": -1.38, "S12": -1.37, "S13": -1.37, "S14": -1.37, "S15": -1.4, "S16": -1.41, "S17": -1.3, "S18": -1.2, "S19": -1.31, "S20": -1.21, "S21": -1.37, "S22": -1.38, "S23": -1.31, "S24": -1.22, "S25": -1.3, "S26": -1.21, "S27": -1.37, "S28": -1.37}, "mean_basin_volumes_Å3": {"Y": 14.6, "Sn": 13.8, "Si": 5.3, "S": 26.9}}, "ground_state": {"method": "r²SCAN", "program": "our DFT code", "energy_above_hull_meV_per_atom": 5, "magnetic_order": "none"}, "run_times": {"this_property": ["Our DFT code, r²SCAN single point with Bader charges (45 atoms, 48 k-points): 80 s on 16 vCPUs (AMD EPYC)."]}}